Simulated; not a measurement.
{"series": "The Σ37 (743)[-111] symmetric tilt boundary in CsCl type crystals", "what_changes": "the crystal", "about": "These values are gathered from the members' own records, and the series may have further members that aren't given here. A pair of members is compared in the methods that have both. The methods disagree on it if two put it in opposite orders, each by more than any stated margin, and it's otherwise too close to tell if one is within that margin. Signs are counted likewise. A percentage is null where the mean size is within the margin. Agreement between methods doesn't show that they're right.", "quantities": [{"quantity": "the boundary's energy, in J/m²", "methods_and_checks": [{"for": ["CoAl"], "about": "DFT at 0 K in the DFT code, on the lowest form that a search with potentials found, but for any that was set aside. The boundary has the crystal's own composition. The parted faces keep the boundary's repeat, with no larger reconstruction, and may keep part of the boundary. A larger repeat or a further search may find a weaker cut. Our energies of conducting compounds' boundaries have no lab check, as we found no usable measurement."}, {"for": ["IrAl", "NiAl", "RhAl", "RuAl"], "about": "DFT at 0 K in the DFT code, on the lowest form that a search with potentials found, but for any that was set aside. r²SCAN relaxed it, and PBEsol and RPBE are single points, scaled to their own bulk volumes. The boundary has the crystal's own composition. The parted faces keep the boundary's repeat, with no larger reconstruction, and may keep part of the boundary. A larger repeat or a further search may find a weaker cut. Our energies of conducting compounds' boundaries have no lab check, as we found no usable measurement."}], "members": [{"member": "CoAl"}, {"member": "IrAl", "note": "The grains are distorted even in their middles (an atom's neighbours lie up to 0.16 Å from their places), so the two boundaries interact. ", "r²SCAN": 1.193, "PBEsol": 1.139, "RPBE": 1.0}, {"member": "NiAl", "note": "Few or none of the search's random starts led straight to this form, so a lower one may well exist. The grains are distorted even in their middles (an atom's neighbours lie up to 0.22 Å from their places), so the two boundaries interact. ", "r²SCAN": 0.972, "PBEsol": 0.916, "RPBE": 0.8}, {"member": "RhAl", "note": "With all its atoms free, the cleaved cell's thin grains or its second boundary changed, and r²SCAN's work of separation was 3.30 J/m². So the half of it around that boundary was held, which can leave the work a few per cent high. The grains are distorted even in their middles (an atom's neighbours lie up to 0.17 Å from their places), so the two boundaries interact. ", "r²SCAN": 1.273, "PBEsol": 1.222, "RPBE": 1.07}, {"member": "RuAl", "note": "The grains are distorted even in their middles (an atom's neighbours lie up to 0.22 Å from their places), so the two boundaries interact. ", "r²SCAN": 1.372, "PBEsol": 1.335, "RPBE": 1.202}]}, {"quantity": "the work of separation, in J/m²", "methods_and_checks": [{"for": ["CoAl"], "about": "DFT at 0 K in the DFT code, on the lowest form that a search with potentials found, but for any that was set aside. The boundary has the crystal's own composition. The parted faces keep the boundary's repeat, with no larger reconstruction, and may keep part of the boundary. A larger repeat or a further search may find a weaker cut. Our energies of conducting compounds' boundaries have no lab check, as we found no usable measurement."}, {"for": ["IrAl", "NiAl", "RhAl", "RuAl"], "about": "DFT at 0 K in the DFT code, on the lowest form that a search with potentials found, but for any that was set aside. r²SCAN relaxed it, and PBEsol and RPBE are single points, scaled to their own bulk volumes. The boundary has the crystal's own composition. The parted faces keep the boundary's repeat, with no larger reconstruction, and may keep part of the boundary. A larger repeat or a further search may find a weaker cut. Our energies of conducting compounds' boundaries have no lab check, as we found no usable measurement."}], "members": [{"member": "CoAl"}, {"member": "IrAl", "note": "The grains are distorted even in their middles (an atom's neighbours lie up to 0.16 Å from their places), so the two boundaries interact. ", "r²SCAN": 3.57, "PBEsol": 3.76, "RPBE": 2.92}, {"member": "NiAl", "note": "Few or none of the search's random starts led straight to this form, so a lower one may well exist. The grains are distorted even in their middles (an atom's neighbours lie up to 0.22 Å from their places), so the two boundaries interact. ", "r²SCAN": 3.2, "PBEsol": 3.33, "RPBE": 2.59}, {"member": "RhAl", "note": "With all its atoms free, the cleaved cell's thin grains or its second boundary changed, and r²SCAN's work of separation was 3.30 J/m². So the half of it around that boundary was held, which can leave the work a few per cent high. The grains are distorted even in their middles (an atom's neighbours lie up to 0.17 Å from their places), so the two boundaries interact. ", "r²SCAN": 3.34, "PBEsol": 3.54, "RPBE": 2.71}, {"member": "RuAl", "note": "The grains are distorted even in their middles (an atom's neighbours lie up to 0.22 Å from their places), so the two boundaries interact. ", "r²SCAN": 4.13, "PBEsol": 4.4, "RPBE": 3.5}]}, {"quantity": "the excess volume, in Å³/Å²", "methods_and_checks": [{"for": ["CoAl"], "about": "DFT at 0 K in the DFT code, on the lowest form that a search with potentials found, but for any that was set aside. The boundary has the crystal's own composition. The parted faces keep the boundary's repeat, with no larger reconstruction, and may keep part of the boundary. A larger repeat or a further search may find a weaker cut. Our energies of conducting compounds' boundaries have no lab check, as we found no usable measurement."}, {"for": ["IrAl", "NiAl", "RhAl", "RuAl"], "about": "DFT at 0 K in the DFT code, on the lowest form that a search with potentials found, but for any that was set aside. r²SCAN relaxed it, and PBEsol and RPBE are single points, scaled to their own bulk volumes. The boundary has the crystal's own composition. The parted faces keep the boundary's repeat, with no larger reconstruction, and may keep part of the boundary. A larger repeat or a further search may find a weaker cut. Our energies of conducting compounds' boundaries have no lab check, as we found no usable measurement."}], "members": [{"member": "CoAl"}, {"member": "IrAl", "note": "The grains are distorted even in their middles (an atom's neighbours lie up to 0.16 Å from their places), so the two boundaries interact. ", "r²SCAN": 0.3}, {"member": "NiAl", "note": "Few or none of the search's random starts led straight to this form, so a lower one may well exist. The grains are distorted even in their middles (an atom's neighbours lie up to 0.22 Å from their places), so the two boundaries interact. ", "r²SCAN": 0.16}, {"member": "RhAl", "note": "With all its atoms free, the cleaved cell's thin grains or its second boundary changed, and r²SCAN's work of separation was 3.30 J/m². So the half of it around that boundary was held, which can leave the work a few per cent high. The grains are distorted even in their middles (an atom's neighbours lie up to 0.17 Å from their places), so the two boundaries interact. ", "r²SCAN": 0.29}, {"member": "RuAl", "note": "The grains are distorted even in their middles (an atom's neighbours lie up to 0.22 Å from their places), so the two boundaries interact. ", "r²SCAN": 0.19}]}]}